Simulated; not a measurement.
{"series": "Local modes of N_O–Ti_Hf(+3) across hosts", "what_changes": "the host", "about": "These values are gathered from the members' own records, and the series may have further members that aren't given here. A pair of members is compared in the methods that have both. The methods disagree on it if two put it in opposite orders, each by more than any stated margin, and it's otherwise too close to tell if one is within that margin. Signs are counted likewise. A percentage is null where the mean size is within the margin. Agreement between methods doesn't show that they're right.", "quantities": [{"quantity": "the harmonic wavenumber of the highest local vibrational mode of the defect's light atoms and their neighbours, in cm⁻¹", "methods_and_checks": ["Plane-wave PAW DFT in VASP, by finite displacements, in cells of 64 to 224 sites. Each method relaxes the defect itself, on one fixed lattice. A mode counts as local only outside the host's phonon bands, so a defect with none may still vibrate faster than one whose mode lies in a gap between them. Another method's value is for the mode that is highest in r²SCAN, though it may not be that method's own highest. It's r²SCAN's value times their ratio, which may be from a smaller cell or fewer k-points. A small v is a vacancy. For modes of heavier atoms, r²SCAN passed a check against 45 measured lines in semiconductors, with none in an oxide. It found no mode for one. Its harmonic values of the rest were 2.0% off on average and 9% at worst, and its changes between defects in one host were 8% off, with the right sign in 269 of the 270 that were over 3%. HSE06 was about 2% off, and PBEsol and RPBE 3 to 4% too low."], "members": [{"member": "Hf₀.₅Zr₀.₅O₂ in hafnia's polar orthorhombic form, with Hf and Zr in alternate (001) planes", "note": "In r²SCAN it lies 20% above the host's phonon bands. The light atom with the largest share is N (60%), which is nearest to O at 1.44 Å and O at 1.45 Å.", "r²SCAN": 943.0, "HSE06": 1002.0, "PBEsol": 946.0, "RPBE": 922.0}, {"member": "monoclinic HfO₂", "note": "In r²SCAN it lies 12% above the host's phonon bands. The light atom with the largest share is N (57%), which is nearest to O at 1.44 Å and O at 1.45 Å. Its form may be metastable in r²SCAN.", "r²SCAN": 922.0, "HSE06": 988.0, "PBEsol": 924.0, "RPBE": 900.0}, {"member": "polar orthorhombic HfO₂", "note": "In r²SCAN it lies 20% above the host's phonon bands. The light atom with the largest share is N (60%), which is nearest to O at 1.45 Å and O at 1.45 Å. Its form may be metastable in r²SCAN.", "r²SCAN": 941.0, "HSE06": 1000.0, "PBEsol": 944.0, "RPBE": 921.0}], "agreement": {"margin": 10.0, "all methods": {"on_each_member's_sign": {"agree": 3, "disagree": 0}, "on_each_pair's_order": {"agree": 2, "disagree": 0, "too_close_to_tell": 1}}, "HSE06 against r²SCAN": {"on_each_member's_sign": {"agree": 3, "disagree": 0}, "on_each_pair's_order": {"agree": 2, "disagree": 0, "too_close_to_tell": 1}, "mean_difference": 61.3, "mean_absolute_difference_as_percent_of_the_mean_size": 6.6, "mean_absolute_difference_in_changes_between_members_as_percent_of_their_mean_size": 33.3}, "PBEsol against r²SCAN": {"on_each_member's_sign": {"agree": 3, "disagree": 0}, "on_each_pair's_order": {"agree": 2, "disagree": 0, "too_close_to_tell": 1}, "mean_difference": 2.67, "mean_absolute_difference_as_percent_of_the_mean_size": 0.3, "mean_absolute_difference_in_changes_between_members_as_percent_of_their_mean_size": 4.8}, "RPBE against r²SCAN": {"on_each_member's_sign": {"agree": 3, "disagree": 0}, "on_each_pair's_order": {"agree": 2, "disagree": 0, "too_close_to_tell": 1}, "mean_difference": -21.0, "mean_absolute_difference_as_percent_of_the_mean_size": 2.2, "mean_absolute_difference_in_changes_between_members_as_percent_of_their_mean_size": 9.5}}}]}